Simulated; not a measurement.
{"material": "Pnma CaTiO₃(001) on F-43m CdTe(110)", "family": "junctions of semiconductors and insulators", "design": {"substrate": "CdTe", "film": "CaTiO3", "fit": 1}, "method": "One abrupt interface between two stoichiometric slabs in vacuum, at 0 K, with the film strained to the substrate. The bulk runs that line the slabs up are on that build too, but HSE06's edges are from an earlier one, and keep the places that they have there against the middle of r²SCAN+rVV10's gap. Indices are on the axes of each space group's standard setting. Each crystal was relaxed beforehand in r²SCAN+rVV10 in VASP. The learned potential PET-MAD ranked its faces and endings, and with D3 chose the arrangement, and but for magnetic metals and some other magnets set the film's thinning and inner displacements and each slab's far face, which DFT at first holds as they are. On earlier builds of our DFT code (PAW, 480 eV, dipole correction), r²SCAN+rVV10 first relaxed up to 6 Å on each side of the interface, and the same atoms of each slab alone, for up to three pairs of endings. The reported pair is the one that then had the highest work of separation less the cost of its two cuts, which is the potential's less what the bare slabs gain in DFT. Our DFT code's own optimiser moved every atom of the film, in the joined cell and alone, and the substrate's outer layers in the joined cell. The bare substrate stayed as it was. Band edges are those of the unstrained bulk crystals in HSE06, plus any spin–orbit shift, lined up by the atoms' potentials in each slab's middle, and followed to the interface along any field there. The spin–orbit shifts of CdTe are from r²SCAN in VASP.", "check_against_measurements": {"summary": "The valence offsets were compared with published measurements on 103 pairs, whatever face was measured, and the conduction offsets on 40, many of them derived from measured gaps. They were 0.91 and 0.93 eV off (root mean square). Half of the valence offsets were within 0.38 eV, but 19 missed by over 1 eV, and the worst by 3.9 eV. Sorted afterwards, those with a face that is said to be made neutral by a partly filled plane, or with a warning of a field, did no better than predicting no change, and those with a gap of over 6 eV were about 1.2 eV off. The work and the dipole are unchecked. About a fifth of the library was added after this comparison: most of its magnets, ordered alloys and semimetals, every crystal of over 24 atoms, and those with Pr, Nd or a noble gas.", "properties": {"valence offset": {"bar": "missed, with a mean error in a change of 0.92 eV, against a bar of 0.35 and 1.76 for predicting no change", "least_change_taken_as_resolved": "0.95 eV"}, "conduction offset": {"bar": "missed, with a mean error in a change of 0.70 eV, against a bar of 0.35 and 1.42 for predicting no change", "least_change_taken_as_resolved": "0.95 eV"}}}, "known_limit": "Our DFT code often warns that a k-mesh, which is shifted off Γ, lacks the crystal's symmetry. For 107 bulk crystals with that warning, the HSE06 gaps were within 0.1 eV of VASP's. Its effect on the slabs is untested.", "warnings": ["Nothing tests how far the two crystals would react in time, or whether this interface could be grown. Other faces, endings or oxygen contents can give very different values."], "caution": "Some of these results are doubtful; see the notes after them.", "substrate": {"formula": "CdTe", "space_group": "F-43m", "lattice_lengths_A": [6.527, 6.527, 6.527], "face": "(110)", "cells_in_the_ending": 1, "outer_planes_before_relaxing": "CdTe, CdTe at 2.3 Å", "on_the_relaxed_bare_face": "each element's outermost atom lies at a depth of 0.0 Å for Te and 0.8 Å for Cd", "hse06_gap_eV": 1.29, "r2scan_rvv10_gap_without_spin_orbit_coupling_eV": 1.18, "spin_orbit_coupling_included": true, "bare_ionisation_energy_eV": 5.45, "bare_electron_affinity_eV": 4.16}, "film": {"formula": "CaTiO3", "space_group": "Pnma", "lattice_lengths_A": [5.444, 7.62, 5.363], "face": "(001)", "cells_in_the_ending": 1, "outer_planes_before_relaxing": "O₂, O at 0.7 Å, Ca₂Ti₂ at 1.1 Å, O at 1.5 Å", "on_the_relaxed_bare_face": "each element's outermost atom lies at a depth of 0.0 Å for O, 0.9 Å for Ca and 1.0 Å for Ti", "note": "The lattice lengths are the unstrained crystal's, and the bare levels the strained film's.", "hse06_gap_eV": 3.93, "r2scan_rvv10_gap_without_spin_orbit_coupling_eV": 2.82, "spin_orbit_coupling_included": false, "bare_ionisation_energy_eV": 7.22, "bare_electron_affinity_eV": 3.3}, "fit": "2 cells of CaTiO₃(001) on 3 of CdTe(110), with [010] along [1-1-2], in 90.4 Å² and 200 atoms; the film is strained by +4.9% and +3.8% in the plane, and started at −2.7% along its normal", "values": {"valence_offset_eV": -2.53, "conduction_offset_eV": 0.11, "work_of_separation_J_per_m2": 0.47, "shortest_distance_across_A": 2.21, "interface_dipole_eV": -0.75, "alignment": "between types I and II, as the two conduction edges are nearly level"}, "standard_errors": {}, "definitions": {"valence_offset_eV": "The film's valence edge less the substrate's.", "conduction_offset_eV": "The film's conduction edge less the substrate's.", "work_of_separation_J_per_m2": "The energy to part the interface into two relaxed slabs, with the film still strained.", "shortest_distance_across_A": "The shortest distance between an atom of the substrate and one of the film.", "interface_dipole_eV": "How far joining raises the film's levels against the substrate's, from where a common vacuum level puts them."}, "search": ["the learned potential PET-MAD, with D3's dispersion, relaxed 32 placings, and has a work of separation of 0.49 J/m² for this one", "CdTe ends, before relaxing and in one cell of its face, in CdTe, CdTe at 2.3 Å", "CaTiO₃ ends, before relaxing and in one cell of its face, in O₂, O at 0.7 Å, Ca₂Ti₂ at 1.1 Å, O at 1.5 Å"], "other_endings": [], "bonding": "shortest distance across 2.21 Å (O–Cd, the film's atom first); contacts within 1.17 times their covalent radii and 0.7 Å of both atoms' shortest: O–Cd 3.3 per nm² at 2.21–2.30 Å, Ti–Te 2.2 per nm² at 3.08–3.27 Å, Ca–Te 3.3 per nm² at 3.16–3.61 Å", "structure": {"cell_A": [[4.615, 6.527, 0.0], [-9.23, 6.527, 0.0], [0.0, 0.0, 53.76]], "symbols": "Cd Te Cd Te Cd Te Cd Te Cd Te Cd Te Cd Te Cd Te Cd Te Cd Te Cd Te Cd Te Cd Te Cd Te Cd Te Cd Te Cd Te Cd Te Cd Te Cd Te Cd Te Cd Te Cd Te Cd Te Cd Te Cd Te Cd Te Cd Te Cd Te Cd Te O O O Ca Ti Ti Ca O O O O O O Ca Ti Ti Ca O O O O O O Ca Ti Ti Ca O O O O O O Ca Ti Ti Ca O O O O O O Ca Ti Ti Ca O O O O O O Ca Ti Ti Ca O O O O O O Ca Ti Ti Ca O O O O O O Ca Ti Ti Ca O O O O O O Ca Ti Ti Ca O O O O O O Ca Ti Ti Ca O O O O O O Ca Ti Ti Ca O O O O O O Ca Ti Ti Ca O O O O O O Ca Ti Ti Ca O O O O O O Ca Ti Ti Ca O O O", "substrate_atoms": 60, "positions_from_the_learned_potential_A": [[-2.31, 10.26, 7.54], [-4.62, 11.57, 6.74], [-4.62, 6.46, 9.16], [-2.31, 8.11, 9.28], [-2.31, 9.79, 11.55], [-4.62, 11.42, 11.55], [-4.62, 13.05, 13.85], [-2.31, 8.16, 13.85], [-2.31, 9.79, 16.16], [-4.62, 11.42, 16.16], [-4.62, 6.53, 18.47], [-2.31, 8.16, 18.47], [-2.31, 9.79, 20.78], [-4.62, 11.42, 20.78], [-4.62, 6.53, 23.08], [-2.31, 8.16, 23.08], [-2.18, 9.79, 25.37], [-4.55, 11.27, 25.2], [-4.94, 6.93, 27.55], [-2.47, 8.39, 27.8], [2.3, 3.73, 7.54], [-0.0, 5.04, 6.74], [-4.62, 12.99, 9.16], [-6.93, 8.11, 9.28], [2.31, 3.26, 11.55], [0.0, 4.9, 11.55], [0.0, 6.53, 13.85], [-6.92, 8.16, 13.85], [2.31, 3.26, 16.16], [0.0, 4.9, 16.16], [0.0, 0.0, 18.47], [-6.92, 8.16, 18.47], [-6.92, 9.79, 20.78], [0.0, 4.9, 20.78], [0.0, 0.0, 23.08], [-6.92, 8.16, 23.08], [2.18, 3.51, 25.15], [-0.19, 4.95, 25.39], [-8.77, 6.34, 27.38], [-7.15, 8.54, 27.45], [-2.31, 3.73, 7.54], [-4.62, 5.04, 6.74], [-0.0, 6.46, 9.16], [2.3, 8.11, 9.28], [-2.31, 3.26, 11.55], [-4.62, 4.9, 11.55], [-4.62, 6.53, 13.85], [2.31, 8.16, 13.85], [-2.31, 3.26, 16.16], [-4.62, 4.9, 16.16], [0.0, 6.53, 18.47], [2.31, 8.16, 18.47], [-2.31, 3.26, 20.78], [-4.62, 4.9, 20.78], [0.0, 6.53, 23.08], [2.31, 8.16, 23.08], [-2.3, 3.04, 25.6], [-4.53, 4.92, 25.54], [-0.11, 6.78, 27.49], [2.58, 7.68, 27.73], [1.67, 4.36, 47.02], [-0.43, 1.31, 47.02], [1.59, 7.03, 46.25], [-7.49, 8.63, 46.17], [-1.68, 2.04, 46.04], [0.62, 5.33, 46.03], [3.7, 5.56, 46.21], [-5.57, 7.17, 45.91], [-5.58, 9.91, 45.17], [-8.14, 6.24, 45.15], [1.4, 4.98, 44.45], [-1.13, 1.36, 44.46], [1.44, 2.17, 43.9], [-3.24, 10.53, 43.64], [-8.67, 7.09, 43.57], [-6.39, 10.34, 43.52], [-0.45, 3.62, 43.43], [-5.27, 11.8, 43.16], [-5.39, 9.07, 42.46], [-7.3, 6.32, 42.47], [1.53, 4.17, 42.03], [-0.37, 1.44, 42.01], [1.64, 6.89, 41.33], [-7.37, 8.55, 41.02], [-1.79, 2.22, 40.88], [0.51, 5.48, 40.93], [3.69, 5.61, 40.83], [-5.49, 7.05, 40.52], [-5.36, 9.85, 39.85], [-8.04, 6.04, 39.83], [1.55, 4.97, 39.41], [-1.12, 1.15, 39.42], [1.43, 2.15, 38.73], [-3.23, 10.51, 38.41], [-8.71, 7.11, 38.34], [-6.41, 10.36, 38.28], [-0.45, 3.65, 38.22], [-5.28, 11.79, 37.92], [-5.4, 9.06, 37.23], [-7.3, 6.34, 37.24], [1.53, 4.17, 36.81], [-0.37, 1.44, 36.79], [1.64, 6.89, 36.11], [-7.37, 8.55, 35.8], [-1.79, 2.22, 35.67], [0.51, 5.48, 35.72], [3.69, 5.61, 35.61], [-5.49, 7.05, 35.31], [-5.36, 9.82, 34.63], [-8.0, 6.02, 34.59], [1.62, 4.94, 34.15], [-1.07, 1.14, 34.17], [1.41, 2.19, 33.39], [-3.2, 10.5, 33.26], [-8.78, 7.12, 33.09], [-6.42, 10.4, 33.06], [-0.53, 3.59, 33.04], [-5.18, 11.73, 32.73], [-5.24, 9.0, 32.05], [-7.12, 6.39, 32.02], [1.82, 4.25, 31.43], [-0.32, 1.11, 31.49], [1.57, 6.94, 30.84], [-7.69, 8.69, 30.52], [-2.04, 2.37, 30.51], [0.32, 5.48, 30.73], [3.66, 5.6, 30.47], [-5.21, 6.5, 29.79], [-5.19, 9.93, 29.6], [-8.02, 5.95, 29.49], [-2.94, 7.62, 47.02], [-5.05, 4.57, 47.02], [-3.03, 10.29, 46.25], [-2.88, 5.37, 46.17], [-6.3, 5.31, 46.04], [-4.0, 8.6, 46.03], [-0.92, 8.82, 46.21], [-0.95, 3.91, 45.91], [-0.96, 6.65, 45.17], [-3.52, 2.97, 45.15], [-3.21, 8.24, 44.45], [-5.75, 4.62, 44.46], [-3.17, 5.44, 43.9], [1.37, 7.27, 43.64], [-4.05, 3.83, 43.57], [-1.78, 7.07, 43.52], [-5.07, 6.88, 43.43], [-0.66, 8.53, 43.16], [-0.77, 5.81, 42.46], [-2.69, 3.06, 42.47], [-3.08, 7.43, 42.03], [-4.99, 4.7, 42.01], [-2.97, 10.16, 41.33], [-2.76, 5.28, 41.02], [-6.4, 5.48, 40.88], [-4.1, 8.75, 40.93], [-0.92, 8.87, 40.83], [-0.87, 3.78, 40.52], [-0.75, 6.59, 39.85], [-3.42, 2.78, 39.83], [-3.06, 8.23, 39.41], [-5.73, 4.41, 39.42], [-3.19, 5.42, 38.73], [1.39, 7.24, 38.41], [-4.09, 3.85, 38.34], [-1.8, 7.1, 38.28], [-5.07, 6.91, 38.22], [-0.67, 8.52, 37.92], [-0.78, 5.8, 37.23], [-2.68, 3.08, 37.24], [-3.08, 7.43, 36.81], [-4.99, 4.7, 36.79], [-2.97, 10.16, 36.11], [-2.76, 5.28, 35.8], [-6.4, 5.48, 35.67], [-4.1, 8.75, 35.72], [-0.92, 8.87, 35.61], [-0.87, 3.78, 35.31], [-0.73, 6.57, 34.68], [-3.4, 2.75, 34.68], [-3.06, 8.21, 34.17], [-5.7, 4.4, 34.21], [-3.16, 5.42, 33.52], [1.37, 7.28, 33.23], [-4.1, 3.87, 33.13], [-1.86, 7.13, 33.07], [-5.01, 6.91, 33.02], [-0.66, 8.5, 32.78], [-0.64, 5.78, 32.21], [-2.63, 2.89, 32.22], [-2.9, 7.39, 31.52], [-4.88, 4.53, 31.59], [-2.74, 10.18, 30.93], [-3.08, 5.47, 30.24], [-6.63, 5.5, 30.52], [-4.15, 8.99, 30.54], [-0.73, 8.83, 30.52], [-0.59, 3.56, 30.49], [-0.78, 6.14, 29.5], [-3.34, 3.21, 29.7]], "relaxed_positions_A": [[-2.31, 10.26, 7.54], [-4.62, 11.57, 6.74], [-4.62, 6.46, 9.16], [-2.31, 8.11, 9.28], [-2.31, 9.79, 11.55], [-4.62, 11.42, 11.55], [-4.62, 13.05, 13.85], [-2.31, 8.16, 13.85], [-2.31, 9.79, 16.16], [-4.62, 11.42, 16.16], [-4.62, 6.53, 18.47], [-2.31, 8.16, 18.47], [-2.31, 9.79, 20.78], [-4.62, 11.42, 20.78], [-4.62, 6.53, 23.08], [-2.31, 8.16, 23.08], [-2.18, 9.81, 25.35], [-4.55, 11.28, 25.21], [-4.98, 6.99, 27.56], [-2.47, 8.39, 27.78], [2.3, 3.73, 7.54], [-0.0, 5.04, 6.74], [-4.62, 12.99, 9.16], [-6.93, 8.11, 9.28], [2.31, 3.26, 11.55], [-0.0, 4.9, 11.55], [-0.0, 6.53, 13.85], [-6.92, 8.16, 13.85], [2.31, 3.26, 16.16], [-0.0, 4.9, 16.16], [0.0, 0.0, 18.47], [-6.92, 8.16, 18.47], [-6.92, 9.79, 20.78], [-0.0, 4.9, 20.78], [0.0, 0.0, 23.08], [-6.92, 8.16, 23.08], [2.18, 3.49, 25.16], [-0.21, 4.92, 25.36], [-8.76, 6.39, 27.37], [-7.19, 8.63, 27.52], [-2.31, 3.73, 7.54], [-4.62, 5.04, 6.74], [-0.0, 6.46, 9.16], [2.3, 8.11, 9.28], [-2.31, 3.26, 11.55], [-4.62, 4.9, 11.55], [-4.62, 6.53, 13.85], [2.31, 8.16, 13.85], [-2.31, 3.26, 16.16], [-4.62, 4.9, 16.16], [-0.0, 6.53, 18.47], [2.31, 8.16, 18.47], [-2.31, 3.26, 20.78], [-4.62, 4.9, 20.78], [-0.0, 6.53, 23.08], [2.31, 8.16, 23.08], [-2.32, 3.03, 25.6], [-4.54, 4.95, 25.57], [-0.16, 6.74, 27.49], [2.53, 7.65, 27.72], [1.63, 4.38, 46.95], [-0.52, 1.32, 46.96], [1.55, 7.03, 46.11], [-7.57, 8.63, 46.09], [-1.74, 2.04, 45.95], [0.56, 5.31, 45.94], [3.63, 5.58, 46.12], [-5.6, 7.19, 45.84], [-5.63, 9.9, 45.13], [-8.17, 6.29, 45.12], [1.35, 4.94, 44.36], [-1.16, 1.38, 44.38], [1.41, 2.19, 43.8], [-3.28, 10.52, 43.58], [-8.69, 7.08, 43.51], [-6.42, 10.31, 43.48], [-0.49, 3.6, 43.35], [-5.31, 11.81, 43.15], [-5.38, 9.08, 42.44], [-7.33, 6.3, 42.45], [1.53, 4.16, 41.89], [-0.39, 1.41, 41.88], [1.62, 6.89, 41.26], [-7.37, 8.52, 40.97], [-1.78, 2.17, 40.82], [0.52, 5.44, 40.9], [3.69, 5.6, 40.81], [-5.51, 7.03, 40.51], [-5.41, 9.84, 39.82], [-8.07, 6.03, 39.81], [1.51, 4.97, 39.32], [-1.17, 1.16, 39.34], [1.42, 2.13, 38.7], [-3.28, 10.52, 38.37], [-8.71, 7.1, 38.29], [-6.46, 10.38, 38.24], [-0.43, 3.61, 38.18], [-5.3, 11.76, 37.88], [-5.39, 9.02, 37.21], [-7.29, 6.29, 37.23], [1.56, 4.12, 36.76], [-0.35, 1.37, 36.75], [1.65, 6.87, 36.1], [-7.42, 8.55, 35.68], [-1.89, 2.23, 35.72], [0.42, 5.52, 35.75], [3.68, 5.62, 35.59], [-5.49, 7.04, 35.29], [-5.42, 9.78, 34.6], [-8.0, 6.06, 34.59], [1.58, 4.93, 34.11], [-1.1, 1.15, 34.15], [1.35, 2.21, 33.3], [-3.25, 10.47, 33.27], [-8.87, 7.11, 33.07], [-6.48, 10.42, 33.06], [-0.61, 3.61, 33.08], [-5.19, 11.75, 32.75], [-5.26, 9.0, 32.0], [-7.14, 6.41, 32.0], [1.84, 4.27, 31.38], [-0.39, 1.08, 31.45], [1.51, 6.97, 30.85], [-7.69, 8.65, 30.64], [-2.06, 2.36, 30.53], [0.3, 5.47, 30.73], [3.64, 5.57, 30.45], [-5.22, 6.52, 29.8], [-5.13, 9.97, 29.54], [-8.03, 5.96, 29.48], [-2.99, 7.63, 46.96], [-5.12, 4.59, 46.97], [-3.06, 10.29, 46.12], [-2.95, 5.35, 46.09], [-6.35, 5.31, 45.96], [-4.06, 8.57, 45.95], [-0.98, 8.84, 46.1], [-0.97, 3.91, 45.82], [-1.02, 6.62, 45.13], [-3.54, 3.03, 45.13], [-3.26, 8.21, 44.37], [-5.77, 4.65, 44.39], [-3.2, 5.45, 43.79], [1.34, 7.25, 43.56], [-4.07, 3.81, 43.51], [-1.81, 7.04, 43.47], [-5.1, 6.86, 43.35], [-0.69, 8.55, 43.18], [-0.76, 5.82, 42.44], [-2.72, 3.03, 42.45], [-3.07, 7.44, 41.9], [-5.01, 4.66, 41.89], [-3.0, 10.16, 41.28], [-2.76, 5.26, 40.98], [-6.41, 5.44, 40.83], [-4.11, 8.73, 40.9], [-0.95, 8.87, 40.85], [-0.9, 3.78, 40.5], [-0.81, 6.6, 39.83], [-3.48, 2.79, 39.82], [-3.1, 8.25, 39.32], [-5.78, 4.41, 39.35], [-3.21, 5.4, 38.69], [1.32, 7.25, 38.4], [-4.14, 3.84, 38.34], [-1.83, 7.14, 38.29], [-5.08, 6.89, 38.19], [-0.69, 8.52, 37.88], [-0.74, 5.77, 37.25], [-2.66, 3.02, 37.29], [-3.09, 7.41, 36.76], [-5.0, 4.66, 36.76], [-3.03, 10.15, 36.04], [-2.78, 5.27, 35.82], [-6.44, 5.5, 35.64], [-4.18, 8.73, 35.75], [-0.97, 8.89, 35.58], [-0.88, 3.75, 35.37], [-0.75, 6.56, 34.71], [-3.42, 2.77, 34.73], [-3.1, 8.18, 34.13], [-5.73, 4.41, 34.18], [-3.16, 5.41, 33.52], [1.32, 7.25, 33.22], [-4.14, 3.89, 33.11], [-1.91, 7.15, 33.06], [-5.03, 6.92, 33.0], [-0.68, 8.52, 32.81], [-0.63, 5.8, 32.22], [-2.69, 2.87, 32.24], [-2.89, 7.39, 31.48], [-4.89, 4.54, 31.57], [-2.74, 10.18, 30.95], [-3.1, 5.47, 30.18], [-6.65, 5.5, 30.52], [-4.15, 8.99, 30.52], [-0.72, 8.79, 30.53], [-0.62, 3.56, 30.56], [-0.82, 6.11, 29.5], [-3.35, 3.22, 29.7]], "largest_force_eV_per_A": 0.024}, "notes_on_the_results": {"warnings": ["The film is thin, and has vacuum above it, so one under an electrode could keep more polarisation. Where the cell is wide enough, it may have lost its field by splitting into columns that are polarised in opposite directions, in a pattern that depends on the cell and can differ between the joined cell and the film alone. The comparison with measurements had nearly rigid films, and doesn't test a freed one."]}, "run_times": ["structure search with the learned potential PET-MAD and D3 (200 atoms): 372 s on 16 vCPUs (Intel Xeon).", "r²SCAN+rVV10 potentials and edges of a bulk crystal in our DFT code, 2 runs (2 to 20 atoms): 4 to 10 s each on 16 vCPUs (AMD EPYC).", "HSE06 band edges of a bulk crystal in our DFT code (2 atoms): 9 s on 16 vCPUs (AMD EPYC).", "HSE06 band edges of a bulk crystal in our DFT code (20 atoms): 12 s on 60 vCPUs (AMD EPYC).", "r²SCAN+rVV10 relaxation of a slab in our DFT code, 3 runs (60 to 200 atoms): 111 to 994 s each on 16 vCPUs (AMD EPYC, Intel Xeon).", "r²SCAN+rVV10 single point of a slab in our DFT code, 3 runs (60 to 200 atoms): 69 to 660 s each on 16 vCPUs (AMD EPYC).", "r²SCAN+rVV10 single point of a slab in our DFT code, 2 runs (200 atoms): 161 to 238 s each on 32 vCPUs (AMD EPYC, Intel Xeon).", "r²SCAN+rVV10 single point of a slab in our DFT code (60 atoms): 135 s on 8 vCPUs (Intel Xeon).", "r²SCAN+rVV10 single point of a slab in our DFT code, 2 runs (140 atoms): 112 to 160 s each on 16 vCPUs (AMD EPYC, Intel Xeon).", "potentials and band edges of a bulk crystal in our DFT code, in r²SCAN+rVV10, 2 runs (2 to 20 atoms): 5 to 11 s each on 16 vCPUs (AMD EPYC, Intel Xeon).", "r²SCAN+rVV10 relaxation of a slab in our DFT code, by its own optimiser, 2 runs (140 to 200 atoms): 199 to 302 s each on 32 vCPUs (AMD EPYC, Intel Xeon).", "HSE06 band edges of CdTe, at listed points and over the zone, in our DFT code (2 atoms): 10 s on 16 vCPUs (AMD EPYC).", "HSE06 band edges of CaTiO₃, at listed points and over the zone, in our DFT code (20 atoms): 14 s on 16 vCPUs (Intel Xeon)."]}